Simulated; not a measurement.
{"property": "how strain changes a point defect's energies", "host": "wurtzite AlN", "formula": "AlN", "defect": "S on a site of N paired with Zr on a site of Al", "symbol": "S_N–Zr_Al", "method": "Plane-wave PAW DFT, in a supercell of 300 sites with one k-point at Γ, Gaussian smearing of 0.01 eV and no symmetry, at 0 K and without vibrations, dispersion or spin–orbit coupling. Each charge starts from its own lowest site, structure and spin, which a search of many sites, rebonded shapes and random moves had found in r²SCAN and HSE06, without strain and with an older build. HSE06 relaxed the atoms to 0.005 eV/Å without strain, and to 0.01 at each strain of the series. DD-r²SCAN and r²SCAN each moved the atoms again, without strain. Each method has its own lattice and elastic constants, and its cutoff's middle is 510 eV in HSE06, 570 eV in DD-r²SCAN and 570 eV in r²SCAN. DD-r²SCAN is a dielectric-dependent global hybrid on r²SCAN, whose 23.6% of exact exchange is the inverse of r²SCAN's optical permittivity. G₀W₀ gives only the slope of the host's gap, on r²SCAN's orbitals and lattice and among 6×6×2 k-points, and warned that its gap or screening isn't converged. Each relaxed cell was searched for lower electronic states, with an open shell's net spin held. A strained one starts from the unstrained structure and magnetic order, so another form may come lower under strain. Dipoles come from the stress less the perfect supercell's, averaged over the defect's own symmetry. Charged formation energies have Kumagai and Oba's correction, with r²SCAN's static permittivity and its slope in the strain. Their dipoles take the band edge's own slope, in place of the program's estimated offset.", "known_error": "Against measurements, and as a share of their mean size, HSE06 missed the volumes of 12 dopants in Si, Ge, GaAs and diamond by 20% on average, the pressure shifts of 16 levels in Si, Ge, GaAs and InP by 19%, and the traceless dipoles of 6 defects in Si and diamond by 26%, with every clear sign right. Most of those levels' shifts are largely the band's own. No other host was checked, and so no oxide or nitride.", "definitions": "Strain and stress are positive in tension. The conventional cell's a lies along x and its b in the plane of x and y, and tensors are listed as xx, yy, zz, yz, xz and xy. The elastic dipole is minus the formation energy's slope in the strain, with the atoms' chemical potentials fixed. The relaxation volume is that energy's slope in the pressure, where 1 Å³ is 6.24 meV/GPa. It's the crystal's change of volume at a fixed number of sites. An atom's listed neighbours are only its nearest, and may leave out bonds that are over about a tenth longer. A charged defect's values depend on where its electrons go, and have the Fermi level tied to the valence band's top unless they name the conduction band. Where a strain splits either edge, dipoles and slopes take its mean, while the series takes the highest valence state and the lowest conduction one. Under biaxial strain the crystal is a film on the named plane with a free face, and under uniaxial stress a bar along the named direction with free sides, both by linear elasticity. Slopes are for the printed orientation under each equivalent plane or direction. The series takes at each sign the one that lowers the energy most, as if the defect could turn. Each charge is oriented and turned by itself, so the difference of two charges' printed slopes needn't be a level's. The values hold only for the printed form and its copies under the host's symmetry. Any form on an unlike site or along an unlike bond (basal instead of along c, or the reverse) wasn't strained, though it can lie close in energy and have slopes of the other sign.", "notes": ["By the search it can also take the charge +2, at which it wasn't strained."], "host_crystal": {"space_group": "P6_3mc", "a_b_c_Å": {"HSE06": [3.105, 3.105, 4.968], "DD-r²SCAN": [3.094, 3.094, 4.951], "r²SCAN": [3.107, 3.107, 4.979]}, "volume_per_atom_Å3": {"HSE06": 10.37, "DD-r²SCAN": 10.26, "r²SCAN": 10.41}, "bulk_modulus_GPa": {"HSE06": 212, "DD-r²SCAN": 220, "r²SCAN": 210}, "elastic_constants_in_HSE06_GPa": {"C11": 406, "C12": 140, "C13": 110, "C33": 381, "C44": 123, "C66": 133}, "band_gap_eV": {"HSE06": 5.62, "DD-r²SCAN": 6.79, "r²SCAN": 4.91}, "gap_under_pressure_meV_per_GPa": {"HSE06": 43.7, "DD-r²SCAN": 43.8, "r²SCAN": 42.1, "G₀W₀": 47.5}, "dipole_to_add_per_unit_charge_for_the_conduction_band_in_HSE06_eV": [12.2, 12.2, 4.4, 0.0, 0.0, 0.0]}, "states": [{"charge": 1, "net_spin_μB": 1, "structure_in_HSE06": {"point_group_within_0.04_Å": "m", "in_words": "One Zr has 3 N at 2.04 to 2.13 Å, 1 N at 2.41 Å, 1 S at 2.44 Å and 3 Al at 2.79 to 2.84 Å, and lies 0.56 Å from a site of Al, which in the perfect crystal has 4 neighbours at a mean 1.89 Å. One S has 3 Al at 2.20 Å and 1 Zr at 2.44 Å, and lies on a site of N, which in the perfect crystal has 4 neighbours at a mean 1.89 Å. The host's other largest moves are N by 0.32 Å, Al by 0.31 Å, Al by 0.31 Å and N by 0.31 Å. The largest moments, in μB, are 0.55 on Zr.", "nearest_atoms_Å": ["Zr 0.00 0.05 -1.22", "S 0.00 -0.05 1.22", "N -1.81 0.97 -1.38", "N 1.81 0.97 -1.38", "N 0.00 -2.07 -1.35", "Al 0.00 -2.13 1.93", "Al 1.81 0.99 1.93", "Al -1.80 1.00 1.93", "N 0.00 -0.04 -3.62", "Al 1.68 0.92 -3.27", "Al -1.67 0.92 -3.27", "Al 0.00 -1.96 -3.22"]}, "Bader_charges_and_volumes_in_HSE06": "Zr +1.95 e and 12.2 Å³; S -1.67 e and 22.6 Å³; the perfect host's Al +2.48 e and 3.7 Å³; the perfect host's N -2.48 e and 17.0 Å³", "elastic_dipole_eV": {"HSE06": [29.6, 26.4, 28.4, -0.5, 0.0, 0.0], "DD-r²SCAN": [31.4, 27.9, 29.6, -0.6, 0.0, 0.0], "r²SCAN": [30.0, 26.8, 28.8, -0.6, 0.0, 0.0]}, "relaxation_volume_Å3": {"HSE06": 21.3, "DD-r²SCAN": 21.5, "r²SCAN": 21.8}, "relaxation_volume_with_the_Fermi_level_at_the_conduction_band_Å3": {"HSE06": 28.3, "DD-r²SCAN": 28.5, "r²SCAN": 28.6}, "slopes_of_the_formation_energy": {"meV_per_%_of_biaxial_strain": {"(0 0 1)": {"HSE06": -396, "DD-r²SCAN": -425, "r²SCAN": -409}}, "meV_per_%_of_strain_under_uniaxial_stress": {"[1 0 0]": {"HSE06": -162, "DD-r²SCAN": -174, "r²SCAN": -166}, "[1 1 0], [0 1 0]": {"HSE06": -130, "DD-r²SCAN": -140, "r²SCAN": -136}}}}, {"charge": 0, "net_spin_μB": 2, "structure_in_HSE06": {"point_group_within_0.04_Å": "3m", "in_words": "One Zr has 3 N at 2.12 Å, 1 S at 2.42 Å, 1 N at 2.46 Å and 3 Al at 2.76 Å, and lies 0.57 Å from a site of Al, which in the perfect crystal has 4 neighbours at a mean 1.89 Å. One S has 3 Al at 2.19 Å and 1 Zr at 2.42 Å, and lies on a site of N, which in the perfect crystal has 4 neighbours at a mean 1.89 Å. The host's other largest moves are N by 0.35 Å, N by 0.35 Å and N by 0.35 Å. The largest moments, in μB, are 1.00 on Zr and 0.14 on S.", "nearest_atoms_Å": ["Zr 0.00 0.00 -1.21", "S 0.00 0.00 1.21", "N 0.00 -2.12 -1.36", "N 1.83 1.06 -1.36", "N -1.83 1.06 -1.36", "Al 0.00 -2.06 1.94", "Al -1.79 1.03 1.94", "Al 1.79 1.03 1.94", "N 0.00 0.00 -3.67", "Al 0.00 -1.91 -3.21", "Al 1.65 0.95 -3.21", "Al -1.65 0.95 -3.21"]}, "Bader_charges_and_volumes_in_HSE06": "Zr +1.62 e and 13.5 Å³; S -1.76 e and 22.7 Å³", "elastic_dipole_eV": {"HSE06": [30.7, 30.7, 26.4, 0.0, 0.0, 0.0], "DD-r²SCAN": [32.7, 32.7, 27.4, 0.0, 0.0, 0.0], "r²SCAN": [31.1, 31.1, 26.5, 0.0, 0.0, 0.0]}, "relaxation_volume_Å3": {"HSE06": 22.0, "DD-r²SCAN": 22.3, "r²SCAN": 22.4}, "slopes_of_the_formation_energy": {"meV_per_%_of_biaxial_strain": {"(0 0 1)": {"HSE06": -462, "DD-r²SCAN": -499, "r²SCAN": -475}}, "meV_per_%_of_strain_under_uniaxial_stress": {"[1 0 0], [1 1 0], [0 1 0]": {"HSE06": -164, "DD-r²SCAN": -178, "r²SCAN": -170}}}}, {"charge": -1, "net_spin_μB": 1, "structure_in_HSE06": {"point_group_within_0.04_Å": "m", "in_words": "One Zr has 3 N at 2.13 to 2.20 Å, 1 S at 2.41 Å, 1 N at 2.49 Å and 3 Al at 2.69 to 2.73 Å, and lies 0.61 Å from a site of Al, which in the perfect crystal has 4 neighbours at a mean 1.89 Å. One S has 3 Al at 2.18 Å and 1 Zr at 2.41 Å, and lies on a site of N, which in the perfect crystal has 4 neighbours at a mean 1.89 Å. The host's other largest moves are N by 0.40 Å, N by 0.40 Å and N by 0.35 Å. The largest moments, in μB, are 0.47 on Zr.", "nearest_atoms_Å": ["Zr 0.03 -0.02 -1.20", "S -0.03 0.02 1.21", "N -0.06 -2.15 -1.33", "N 1.83 1.12 -1.33", "Al -0.03 -2.02 1.97", "Al 1.73 1.04 1.97", "Al -1.80 1.04 1.97", "N -1.87 1.08 -1.29", "N -0.04 0.02 -3.69", "Al 1.60 0.95 -3.17", "Al -0.02 -1.86 -3.16", "Al -1.65 0.95 -3.13"]}, "Bader_charges_and_volumes_in_HSE06": "Zr +1.33 e and 14.5 Å³; S -1.82 e and 22.8 Å³", "elastic_dipole_eV": {"HSE06": [32.3, 33.7, 25.6, 0.2, -0.3, 1.2], "DD-r²SCAN": [35.4, 36.4, 26.3, -0.1, 0.1, 0.9], "r²SCAN": [33.5, 34.5, 25.4, 0.0, -0.1, 0.9]}, "relaxation_volume_Å3": {"HSE06": 22.8, "DD-r²SCAN": 23.5, "r²SCAN": 23.5}, "relaxation_volume_with_the_Fermi_level_at_the_conduction_band_Å3": {"HSE06": 15.8, "DD-r²SCAN": 16.5, "r²SCAN": 16.8}, "slopes_of_the_formation_energy": {"meV_per_%_of_biaxial_strain": {"(0 0 1)": {"HSE06": -512, "DD-r²SCAN": -570, "r²SCAN": -540}}, "meV_per_%_of_strain_under_uniaxial_stress": {"[1 0 0], [0 1 0]": {"HSE06": -173, "DD-r²SCAN": -196, "r²SCAN": -186}, "[1 1 0]": {"HSE06": -200, "DD-r²SCAN": -216, "r²SCAN": -206}}}}], "levels": [{"transition": "(+1/0)", "above_the_valence_band_eV": {"HSE06": 4.35, "DD-r²SCAN": 4.93, "r²SCAN": 3.8}, "growth_of_its_distance_from_the_valence_band_meV_per_GPa": {"HSE06": 5, "DD-r²SCAN": 5, "r²SCAN": 4}, "growth_of_its_distance_from_the_conduction_band_meV_per_GPa": {"HSE06": 39, "DD-r²SCAN": 39, "r²SCAN": 38}}, {"transition": "(0/-1)", "notes": ["In r²SCAN it lies outside the gap."], "above_the_valence_band_eV": {"HSE06": 5.54, "DD-r²SCAN": 6.21, "r²SCAN": 4.95}, "growth_of_its_distance_from_the_valence_band_meV_per_GPa": {"HSE06": 5, "DD-r²SCAN": 7, "r²SCAN": 7}, "growth_of_its_distance_from_the_conduction_band_meV_per_GPa": {"HSE06": 39, "DD-r²SCAN": 37, "r²SCAN": 35}}], "agreement_of_the_methods": "Each of the defect's volumes and slopes has 3 methods. Of the 17 that aren't close to zero, they agree on every sign, and their range is a median 7% of the largest size. They agree on the order of the charges' volumes.", "series_in_HSE06": {"hydrostatic_pressure": {"volume_change_%": [-1.5, 0.0, 1.5], "pressure_GPa": [3.27, 0.0, -3.08], "band_gap_eV": [5.761, 5.623, 5.485], "charge_+1": {"change_in_formation_energy_meV": [429, 0, -416], "the_same_at_the_conduction_band_meV": [567, 0, -553], "mean_distance_from_Zr_to_its_3_nearest_N_Å": [2.062, 2.07, 2.077], "mean_distance_from_S_to_its_3_nearest_Al_Å": [2.192, 2.203, 2.213]}, "charge_0": {"change_in_formation_energy_meV": [443, 0, -430], "mean_distance_from_Zr_to_its_3_nearest_N_Å": [2.113, 2.122, 2.13], "mean_distance_from_S_to_its_3_nearest_Al_Å": [2.176, 2.186, 2.197]}, "charge_-1": {"change_in_formation_energy_meV": [458, 0, -447], "mean_distance_from_Zr_to_its_3_nearest_N_Å": [2.146, 2.155, 2.164], "mean_distance_from_S_to_its_3_nearest_Al_Å": [2.17, 2.18, 2.191]}, "(+1/0)_above_the_valence_band_eV": [4.368, 4.354, 4.339], "(0/-1)_above_the_valence_band_eV": [5.552, 5.538, 5.521], "notes": ["At +1.5%, (0/-1) lies in the conduction band, so the charge -1 isn't stable in the gap there, though the supercell holds it."]}, "biaxial_strain_on_(0 0 1)": {"strain_%": [-2.0, -1.0, 0.0, 1.0, 2.0], "stress_GPa": [-10.51, -5.05, 0.0, 4.65, 8.92], "volume_change_per_unit_strain": 1.42, "band_gap_eV": [6.014, 5.84, 5.623, 5.405, 5.189], "rise_of_the_valence_top_beyond_its_mean_slope_meV": [28, -2, 0, -4, -15], "charge_+1": {"change_in_formation_energy_meV": [837, 398, 0, -394, -783], "the_same_at_the_conduction_band_meV": [1228, 615, 0, -611, -1217], "mean_distance_from_Zr_to_its_3_nearest_N_Å": [2.045, 2.057, 2.07, 2.083, 2.096], "mean_distance_from_S_to_its_3_nearest_Al_Å": [2.179, 2.191, 2.203, 2.215, 2.228]}, "charge_0": {"change_in_formation_energy_meV": [934, 465, 0, -459, -909], "mean_distance_from_Zr_to_its_3_nearest_N_Å": [2.093, 2.107, 2.122, 2.137, 2.152], "mean_distance_from_S_to_its_3_nearest_Al_Å": [2.164, 2.175, 2.186, 2.198, 2.21]}, "charge_-1": {"change_in_formation_energy_meV": [989, 513, 0, -508, -1017], "mean_distance_from_Zr_to_its_3_nearest_N_Å": [2.124, 2.14, 2.155, 2.172, 2.189], "mean_distance_from_S_to_its_3_nearest_Al_Å": [2.16, 2.17, 2.18, 2.191, 2.203]}, "(+1/0)_above_the_valence_band_eV": [4.451, 4.421, 4.354, 4.289, 4.228], "(0/-1)_above_the_valence_band_eV": [5.593, 5.585, 5.538, 5.488, 5.43], "notes": ["At +1% and +2%, (0/-1) lies in the conduction band, so the charge -1 isn't stable in the gap there, though the supercell holds it."]}, "uniaxial_stress_along_[1 0 0]_unless_another_is_named": {"strain_%": [-1.0, 0.0, 1.0], "stress_GPa": [-3.53, 0.0, 3.35], "volume_change_per_unit_strain": 0.51, "band_gap_eV": [5.698, 5.623, 5.544], "charge_+1": {"direction": ["[1 1 0]", null, "[1 0 0]"], "change_in_formation_energy_meV": [118, 0, -164], "the_same_at_the_conduction_band_meV": [194, 0, -243], "mean_distance_from_Zr_to_its_3_nearest_N_Å": [2.065, 2.07, 2.074], "mean_distance_from_S_to_its_3_nearest_Al_Å": [2.198, 2.203, 2.207]}, "charge_0": {"change_in_formation_energy_meV": [161, 0, -167], "mean_distance_from_Zr_to_its_3_nearest_N_Å": [2.116, 2.122, 2.127], "mean_distance_from_S_to_its_3_nearest_Al_Å": [2.183, 2.186, 2.19]}, "charge_-1": {"direction": ["[1 0 0]", null, "[1 1 0]"], "change_in_formation_energy_meV": [163, 0, -203], "mean_distance_from_Zr_to_its_3_nearest_N_Å": [2.15, 2.155, 2.161], "mean_distance_from_S_to_its_3_nearest_Al_Å": [2.177, 2.18, 2.184]}, "(+1/0)_above_the_valence_band_eV": [4.396, 4.354, 4.35], "(0/-1)_above_the_valence_band_eV": [5.54, 5.538, 5.502]}}, "run_times": ["HSE06 relaxation and search for lower states of the perfect supercell, in the DFT code (300 atoms): 30 s on one H100.", "HSE06 relaxation and search for lower states, in the DFT code, 3 runs (300 atoms): 35 to 64 s each on one H100.", "HSE06 relaxations and searches for lower states under strain of the perfect supercell, in the DFT code, 4 runs (300 atoms): 50 to 97 s each on one H200.", "HSE06 relaxations and searches for lower states under strain, in the DFT code, 3 runs (300 atoms): 197 to 363 s each on one H100.", "DD-r²SCAN relaxation and search for lower states of the perfect supercell, in the DFT code (300 atoms): 43 s on one H200.", "DD-r²SCAN relaxation and search for lower states, in the DFT code, 3 runs (300 atoms): 48 to 76 s each on one H100.", "r²SCAN relaxation and search for lower states of the perfect supercell, in the DFT code (300 atoms): 66 s on 16 vCPUs (AMD EPYC).", "r²SCAN relaxation and search for lower states, in the DFT code, 3 runs (300 atoms): 239 to 776 s each on 16 vCPUs (AMD EPYC 9755, Intel Xeon 6975P-C, Intel Xeon Platinum 8124M)."]}